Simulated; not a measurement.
{"film": "amorphous In–Ga–Zn oxide (In:Ga:Zn = 1:3:6)", "defect": "one H in an oxygen vacancy", "series": "Single H atoms in oxygen vacancies in amorphous In–Ga–Zn oxide (In:Ga:Zn = 1:3:6), from site to site", "method": "Plane-wave PAW DFT in our DFT code, at the one k-point (¼, ¼, ¼) and at the film's own fixed lattice. r²SCAN found the structures, with the middle of a smooth cutoff at 330 eV in the searches and then at 540 eV. HSE06, DD-PBE0 and HISS are single points at those structures, at 510 eV. DD-PBE0 has 1/ε∞ = 0.288 of exact exchange, by the film's calculated ε∞, and HISS is a double range-separated hybrid. An even number of electrons was relaxed without spin, and then tested for a lower magnetic state in r²SCAN, but in the hybrids only at saddles with a narrow gap. \"HSE06, relaxed\" is no single point, but has each structure converged again in HSE06. At each charge DFT relaxed starting structures about the site, and for a full shell that stayed there a learned potential proposed more. The lowest form at the site was taken, which needn't be the lowest in the cell. Where hops were searched, it then settled, step by step, into any lower minimum that it reaches with its electrons kept, either over less than 0.2 eV or, if that minimum is no hop away, by a way no higher than its lowest hop. Values are for the settled form unless they say otherwise. Only forms with the H on metal were searched, and a hydroxyl beside trapped electrons may lie lower. Further electrons count as the defect's if a metal within 4.2 Å of the H has a good share of them, so their trap may be a new bond beside it. Some starts at −1 moved metals or an O by 1 to 3 Å to make room for one, and how fast such a form arises is unknown. The learned potential followed up only the first round of those starts, and only where that gave a new or lower form. A hop moves an O or H by over 1.5 Å to another site, or changes what an H is bonded to. It keeps any trapped electrons at every minimum and saddle on its way, and in r²SCAN has a barrier back of at least 0.15 eV. Its barrier is r²SCAN's highest saddle over the start, with no zero-point energy or correction for images. Where it has several, those within 0.1 eV of that one were tested too, and some lower ones, as where its prefactor is large. Its rate adds the waiting time over any of them that lengthens the wait by a quarter or more in some method. An untested one may still be the slowest. A rate is along that one way, and counts no time in any minimum but the start. A hop's end may fall further. A single hop may be undone, so these aren't the activation energies of diffusion. Climbing-image nudged elastic bands (NEBs) ran towards the likeliest neighbouring minima. A saddle was sought at each hump, and any that converged was relaxed down both sides, until saddles, or NEBs with no hump, joined the two ends, or a few rounds had run. The lowest hops found are given, with each sort of end in turn. Rates are from harmonic transition-state theory with quantum modes and no thermal expansion, times Skodje and Truhlar's tunnelling factor for a parabolic barrier. A prefactor is one saddle's rate divided by exp(−barrier/kT), so it includes the zero-point energy, which the barrier leaves out. Every method's rate has r²SCAN's prefactor, in which any other mode within 15 cm⁻¹ of zero counts as 15. The modes are the whole cell's, at the lower cutoff. Structures and charges are r²SCAN's. In, Ga and Zn count as bonded to O within 2.65, 2.35 and 2.5 Å, and to H within 2.45, 2.2 and 2.25. A bond to O is broken or made if it passes that by 0.15 Å on both sides. Coordinates are in Å from the O, the vacant site, the H or the middle of two H.", "film's_making": "The film is modelled by 8 cubic, periodic and stoichiometric cells of 154 atoms, with no surface and no hydrogen of their own. A learned potential cooled each from a melt, at 10 K/ps from 1,900 to 700 K, at no pressure. r²SCAN relaxed the cells to zero pressure, though a cube keeps a shear stress of about 1 GPa, and aged them: it put a vacancy (neutral, and +2) or a proton at each O, or a hydride beside each metal atom, relaxed, undid that and relaxed again, and kept any form that was over 0.04 eV lower with no O–O or metal–metal bond. A wider search can still find lower ones. A sputtered or ALD film isn't made so, and its structure may differ.", "known_errors": "At 34 sites r²SCAN's search was repeated with twice the effort and another seed. Of their 50 lowest barriers, 37 stayed within 0.05 eV. The rest moved by a median of 24%, and three several-fold, mostly as the defect began in another form. At the full cutoff and with opposite finite differences, 12 hops' r²SCAN prefactors moved by 0.08 of a decade (root mean square; 20%), but the harmonic approximation itself wasn't tested. Converged again in cells eight times as large, in r²SCAN at the lower cutoff, 61 barriers moved by 0.10 eV (root mean square; 12% of their mean), and most where the defect rearranges the film widely. Nine more had saddles whose filled level lay over r²SCAN's conduction edge or within 0.3 eV of it, and at least four of those ionised. Even with their electrons kept at the defect, the nine fell by 25% on average (17% in HSE06 at those structures), and two by over 75%. At the same structures, 31 r²SCAN barriers differed in VASP by 0.05 eV (root mean square; 6%). Against the RPA at the same structures, 36 barriers of defects with H were on average 12% lower in r²SCAN, and 7 to 8% in HSE06 and DD-PBE0, while HISS's scattered by 12%. For 24 of bare vacancies, the root mean square difference was 5% in HSE06 and DD-PBE0, 10% in r²SCAN and 14% in HISS.", "lab_check": "We found no measured barrier or rate that is known to be this defect's, so these values are unchecked. Models of films' anneals and transistors' drift that were built on like calculations have missed their tests against measurements.", "cell": {"atoms": "In7 Ga21 Zn42 O84", "side_Å": 12.53, "film's_density_g/cm³": 5.44}, "site": "cell 3, site 120 (GaZn3), an O that was chosen at random, apart from its cell's others", "charges": [{"charge": "+1", "start": {"vacant_O_site_in_the_perfect_film": {"its_metals_(and_how_many_O_each_has)": "Ga at 1.84 Å (4 O), Zn at 1.99 Å (5 O), Zn at 2.01 Å (4 O), Zn at 2.07 Å (4 O)", "Bader_charge_e": -1.31, "electron's_potential_energy_over_the_mean_at_O_eV": -0.13}, "hydrogen_is": "H on metal", "hydrogen": [{"nearest_O_Å": 2.632, "its_metals": "Ga at 1.60 Å (3 O), Zn at 2.22 Å (4 O)", "Bader_charge_e": -0.44}]}, "search": "36 relaxations at neighbouring places, 25 NEBs and 33 saddles", "hops": [{"hop": "H moves among the metals", "saddles_on_the_way": 1, "H_moves_Å": [1.82], "film's_change": {"furthest_move": "O by 1.45 Å", "move_over_0.5_Å": "4 O and 1 Ga", "bonds_broken": "1 Ga–O", "bonds_made": "2 In–O and 1 Ga–O"}, "saddle": {"its_unstable_mode_moves_most": "O", "hydrogen": [{"nearest_O_Å": 2.674, "its_metals": "Ga at 1.58 Å (4 O)", "Bader_charge_e": -0.4}], "moving_O's_metals": "Zn at 1.86 Å (4 O), In at 2.09 Å (5 O), Ga at 2.28 Å (4 O), In at 2.61 Å (6 O)", "atoms_within_3.5_Å_of_the_moving_O_xyz": "O 0.00 0.00 0.00; Zn 1.77 0.24 0.51; In -0.54 -1.70 -1.09; Ga -0.34 -0.03 2.26; In -0.29 1.66 -2.00; O 0.87 1.55 1.96; H -1.11 -1.39 2.01; O -0.85 -0.22 -2.70; Zn -0.71 2.59 1.14; O -2.60 -1.33 -0.76; O -1.71 1.28 2.26; O -0.41 3.21 -0.58; O 2.67 -1.98 -0.48", "imaginary_wavenumber_cm⁻¹": 153}, "end": {"hydrogen_is": "H on metal", "hydrogen": [{"nearest_O_Å": 2.719, "its_metals": "Ga at 1.56 Å (3 O)", "Bader_charge_e": -0.37}]}, "end_over_the_start_eV": {"r²SCAN": 0.22, "HSE06": 0.25, "DD-PBE0": 0.25, "HISS": 0.26, "HSE06, relaxed": 0.25}, "barrier_eV": {"r²SCAN": 0.55, "HSE06": 0.61, "DD-PBE0": 0.62, "HISS": 0.71, "HSE06, relaxed": 0.61}, "barrier's_range_across_methods": {"eV": 0.16, "percent_of_their_mean": 26}, "zero-point_change_eV": -0.02, "rates": {"100 °C": {"prefactor_THz": 17.0, "log10_of_the_rate_per_second": {"r²SCAN": 5.8, "HSE06": 5.0, "DD-PBE0": 4.8, "HISS": 3.7, "HSE06, relaxed": 5.0}, "range_in_decades": 2.2, "H's_rate_over_D's": 1.0}, "250 °C": {"prefactor_THz": 16.0, "log10_of_the_rate_per_second": {"r²SCAN": 7.9, "HSE06": 7.4, "DD-PBE0": 7.2, "HISS": 6.4, "HSE06, relaxed": 7.4}, "range_in_decades": 1.5, "H's_rate_over_D's": 1.0}, "400 °C": {"prefactor_THz": 16.0, "log10_of_the_rate_per_second": {"r²SCAN": 9.1, "HSE06": 8.7, "DD-PBE0": 8.6, "HISS": 7.9, "HSE06, relaxed": 8.7}, "range_in_decades": 1.2, "H's_rate_over_D's": 1.0}}}, {"hop": "from H on metal to a hydroxyl", "saddles_on_the_way": 1, "H_moves_Å": [1.66], "film's_change": {"furthest_move": "Zn by 0.66 Å", "move_over_0.5_Å": "1 Zn"}, "saddle": {"its_unstable_mode_moves_most": "H", "hydrogen": [{"nearest_O_Å": 1.381, "next_O_Å": 2.72, "between_those_O_Å": 3.41, "nearest_O's_metals": "Zn at 1.93 Å (4 O), Zn at 1.97 Å (4 O), Zn at 1.99 Å (4 O)", "its_metals": "Ga at 1.75 Å (3 O)", "Bader_charge_e": 0.05}], "atoms_within_3.5_Å_of_the_moving_H_xyz": "H 0.00 0.00 0.00; O 0.19 -1.32 0.34; Ga 0.52 1.65 -0.22; Zn -0.96 -1.07 1.94; Zn -0.23 -2.03 -1.41; O 1.83 1.50 1.33; Zn 2.11 -1.73 0.56; Zn -2.19 0.19 -1.89; O -0.36 0.52 2.87; O 1.34 1.79 -1.94; O -2.39 -1.58 -1.34; Ga 1.49 0.52 2.89; O -2.83 -0.89 1.51; O 0.94 -1.45 -2.86; Zn -2.13 2.68 -0.17; O -0.29 3.43 -0.21; O 2.02 -1.28 2.54", "imaginary_wavenumber_cm⁻¹": 1104}, "end": {"hydrogen_is": "a hydroxyl", "hydrogen": [{"nearest_O_Å": 0.99, "next_O_Å": 2.68, "between_those_O_Å": 3.33, "nearest_O's_metals": "Zn at 2.02 Å (4 O), Zn at 2.05 Å (4 O), Zn at 2.14 Å (4 O)", "Bader_charge_e": 0.51}], "trapped_electrons": {"of_the_highest_filled_level": "Ga with 3 O has 20% (and gains 0.84 e), Zn with 3 O has 10% (and gains 0.25 e)", "closest_of_those_metals": "Ga–Zn at 2.79 Å, against 3.48 in the perfect film"}}, "end_over_the_start_eV": {"r²SCAN": 0.39, "HSE06": 0.35, "DD-PBE0": 0.4, "HISS": 0.58, "HSE06, relaxed": 0.35}, "barrier_eV": {"r²SCAN": 0.86, "HSE06": 0.93, "DD-PBE0": 0.99, "HISS": 1.16, "HSE06, relaxed": 0.93}, "barrier's_range_across_methods": {"eV": 0.3, "percent_of_their_mean": 31}, "zero-point_change_eV": -0.07, "rates": {"100 °C": {"prefactor_THz": 170.0, "log10_of_the_rate_per_second": {"r²SCAN": 2.7, "HSE06": 1.6, "DD-PBE0": 0.8, "HISS": -1.4, "HSE06, relaxed": 1.6}, "range_in_decades": 4.1, "H's_rate_over_D's": 3.0}, "250 °C": {"prefactor_THz": 67.0, "log10_of_the_rate_per_second": {"r²SCAN": 5.6, "HSE06": 4.8, "DD-PBE0": 4.3, "HISS": 2.7, "HSE06, relaxed": 4.8}, "range_in_decades": 2.9, "H's_rate_over_D's": 2.0}, "400 °C": {"prefactor_THz": 46.0, "log10_of_the_rate_per_second": {"r²SCAN": 7.2, "HSE06": 6.7, "DD-PBE0": 6.2, "HISS": 5.0, "HSE06, relaxed": 6.7}, "range_in_decades": 2.2, "H's_rate_over_D's": 1.7}}}, {"hop": "H moves among the metals", "saddles_on_the_way": 1, "H_moves_Å": [3.17], "film's_change": {"furthest_move": "Zn by 0.94 Å", "move_over_0.5_Å": "2 Zn, 1 Ga and 2 O", "bonds_broken": "1 Zn–O", "bonds_made": "1 Ga–O and 1 Zn–O"}, "saddle": {"its_unstable_mode_moves_most": "H", "hydrogen": [{"nearest_O_Å": 2.294, "its_metals": "Zn at 1.56 Å (3 O), Zn at 2.13 Å (3 O)", "Bader_charge_e": -0.39}], "atoms_within_3.5_Å_of_the_moving_H_xyz": "H 0.00 0.00 0.00; Zn -0.87 0.75 1.05; Zn -1.03 -1.86 -0.18; O -0.13 -1.43 -1.79; O 2.51 -0.49 0.11; O -2.34 -0.80 0.68; O 0.95 1.49 1.87; In -1.11 0.29 -2.50; Ga 2.35 0.33 1.78; In 1.95 -1.59 -1.65; O -2.47 1.48 -1.30; O 0.00 2.14 -2.57; Zn 1.82 2.83 0.60; O -1.70 2.19 2.00", "imaginary_wavenumber_cm⁻¹": 271}, "end": {"hydrogen_is": "H on metal", "hydrogen": [{"nearest_O_Å": 2.516, "its_metals": "Zn at 1.59 Å (3 O), In at 2.23 Å (5 O)", "Bader_charge_e": -0.42}]}, "end_over_the_start_eV": {"r²SCAN": 0.97, "HSE06": 0.98, "DD-PBE0": 0.99, "HISS": 1.05, "HSE06, relaxed": 0.98}, "barrier_eV": {"r²SCAN": 1.19, "HSE06": 1.2, "DD-PBE0": 1.21, "HISS": 1.27, "HSE06, relaxed": 1.2}, "barrier's_range_across_methods": {"eV": 0.08, "percent_of_their_mean": 7}, "zero-point_change_eV": -0.01, "rates": {"100 °C": {"prefactor_THz": 4.3, "log10_of_the_rate_per_second": {"r²SCAN": -3.4, "HSE06": -3.6, "DD-PBE0": -3.7, "HISS": -4.5, "HSE06, relaxed": -3.6}, "range_in_decades": 1.1, "H's_rate_over_D's": 1.3}, "250 °C": {"prefactor_THz": 4.4, "log10_of_the_rate_per_second": {"r²SCAN": 1.2, "HSE06": 1.1, "DD-PBE0": 1.0, "HISS": 0.4, "HSE06, relaxed": 1.1}, "range_in_decades": 0.8, "H's_rate_over_D's": 1.3}, "400 °C": {"prefactor_THz": 4.5, "log10_of_the_rate_per_second": {"r²SCAN": 3.8, "HSE06": 3.7, "DD-PBE0": 3.6, "HISS": 3.2, "HSE06, relaxed": 3.7}, "range_in_decades": 0.6, "H's_rate_over_D's": 1.3}}}]}], "note_on_the_runs": "A run of rough relaxations has up to four, with the time of all and the steps of the longest.", "run_times": ["rough r²SCAN relaxations of a search, in our DFT code, 9 runs (154 atoms): 322 to 592 s each on 8 vCPUs (AMD EPYC).", "rough r²SCAN bands, with their saddles and descents, in our DFT code, 25 runs (154 atoms): 88 to 1,861 s each on 8 vCPUs (AMD EPYC, Intel Xeon).", "r²SCAN saddle search and single point, in our DFT code, 3 runs (154 atoms): 260 to 328 s each on 8 vCPUs (AMD EPYC).", "single points in HSE06, DD-PBE0, HISS, with the search for lower states, in our DFT code, 6 runs (154 atoms): 35 to 42 s each on one H200.", "HSE06 saddle search and single point, in our DFT code, 3 runs (154 atoms): 21 to 28 s each on one H200.", "r²SCAN relaxation and single point, in our DFT code, 3 runs (154 atoms): 225 to 343 s each on 8 vCPUs (AMD EPYC).", "HSE06 relaxation and single point, in our DFT code, 3 runs (154 atoms): 20 to 25 s each on one H200.", "the whole cell's rough r²SCAN force constants, by finite differences, in our DFT code, 4 runs (154 atoms): 133 to 145 s each on one H200."]}